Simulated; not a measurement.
{"series": "Pairs of a vacancy of O with a defect on a site of Si in zircon-type ZrSiO4, at the charge 0", "what_changes": "the partner", "about": "These values are gathered from the members' own records, and the series may have further members that aren't given here. A pair of members is compared in the methods that have both. The methods disagree on it if two put it in opposite orders, each by more than any stated margin, and it's otherwise too close to tell if one is within that margin. Signs are counted likewise. A percentage is null where the mean size is within the margin. Agreement between methods doesn't show that they're right.", "quantities": [{"quantity": "the relaxation volume, in Å³", "methods_and_checks": ["Plane-wave PAW DFT, from supercells' stresses, with each method on its own lattice. Against measurements, and as a share of their mean size, HSE06 missed the volumes of 12 dopants in Si, Ge, GaAs and diamond by 20% on average, the pressure shifts of 16 levels in Si, Ge, GaAs and InP by 19%, and the traceless dipoles of 6 defects in Si and diamond by 26%, with every clear sign right. Most of those levels' shifts are largely the band's own. No other host was checked, and so no oxide or nitride."], "members": [{"member": "Al on a site of Si", "HSE06": 1.7, "DD-r²SCAN": 1.6, "r²SCAN": 1.7}, {"member": "P on a site of Si", "HSE06": -0.7, "DD-r²SCAN": -0.8, "r²SCAN": -0.8}], "agreement": {"margin": 0.7, "all methods": {"on_each_member's_sign": {"agree": 1, "disagree": 0, "too_close_to_tell": 1}, "on_each_pair's_order": {"agree": 1, "disagree": 0}}, "DD-r²SCAN against HSE06": {"on_each_member's_sign": {"agree": 1, "disagree": 0, "too_close_to_tell": 1}, "on_each_pair's_order": {"agree": 1, "disagree": 0}, "mean_difference": -0.1, "mean_absolute_difference_as_percent_of_the_mean_size": 8.3, "mean_absolute_difference_in_changes_between_members_as_percent_of_their_mean_size": 0.0}, "r²SCAN against HSE06": {"on_each_member's_sign": {"agree": 1, "disagree": 0, "too_close_to_tell": 1}, "on_each_pair's_order": {"agree": 1, "disagree": 0}, "mean_difference": -0.05, "mean_absolute_difference_as_percent_of_the_mean_size": 4.2, "mean_absolute_difference_in_changes_between_members_as_percent_of_their_mean_size": 4.2}}}]}